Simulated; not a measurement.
{"property": "local vibrational modes of a defect", "host": "bixbyite Y₂O₃", "formula": "Y2O3", "defect": "Ge on a site of Y paired with Si on a site of Y", "symbol": "Ge_Y–Si_Y", "charge": "0", "space_group_of_the_host": "Ia-3", "series": ["Local modes of Si on a site of Y paired with another defect, in bixbyite Y₂O₃", "Local modes of Ge_Y–Si_Y in bixbyite Y₂O₃, by charge", "Local modes of Ge_Y–Si_Y(0) across hosts"], "method": "Every value is calculated by DFT, and not measured, in the plane-wave PAW program VASP 6.6.1, and is in the meta-GGA r²SCAN unless it's under another method's name. The cell has 80 sites, on the lattice of r²SCAN in our DFT code, with one mean-value k-point, a cutoff of 500 eV and the PAW files Ge_d, O_GW_new, Si and Y_sv. Each run began with a rough one in PBEsol. The form and spin that it starts from were the lowest at this charge in HSE06, in a search of many sites, shapes and spins in our DFT code, on an earlier build, in which this charge is stable for some Fermi levels. That leaves out states whose carrier spreads into the host's bands. Such a search misses a lower form in about 4% of cases. r²SCAN relaxed that start, and moved the light atom (Si#1) by ±0.02 Å along three axes. The other force constants began as the perfect supercell's in r²SCAN, with guessed springs for new bonds. Those that a local mode needs were then calculated, by further moves along it, until at least 95% of it lay along calculated moves. That analysis is by our own code. To compare methods, the screened hybrid HSE06 and the GGAs PBEsol and RPBE were each set to relax the defect in that cell, and to move it there along the highest of those modes, up to three (only the highest of a degenerate set), allowing for a small change in their shape. All keep that one lattice. Each method's own would change its values. There is no dispersion term, spin–orbit coupling, temperature or zero-point expansion of the lattice.", "lab_check": "For modes of heavier atoms, r²SCAN passed a check against 45 measured lines in semiconductors, with none in an oxide. It found no mode for one. Its harmonic values of the rest were 2.0% off on average and 9% at worst, and its changes between defects in one host were 8% off, with the right sign in 269 of the 270 that were over 3%. HSE06 was about 2% off, and PBEsol and RPBE 3 to 4% too low. Over both H and heavier atoms, 45 isotope shifts were 4.6% off. Most of the measured lines were read in abstracts, reviews and tables, and no mode in a gap of the host's bands was among them.", "known_error": "In 95 defects in oxides, nitrides and other crystals with wide gaps, a cell of about twice this size changed local modes by 0.5% on average and 2.6% at most, but for one that relaxed otherwise. A 2×2×2 k-mesh changed those of about 120 defects by 0.2% on average and 3% at most. Harder PAW files at 950 eV changed 115 defects' modes by 0.5% on average and 7% at most. Moving every atom changed three defects' by at most 0.2%. A mode near a band's edge can count as local in one cell and not in another, and one can be missed if it's weakly localised, above all in a gap, or if it lies mostly on a displaced neighbour. Under 1,000 cm⁻¹ HSE06's values, which come from its forces, are now and then rough. ", "definitions": "A local mode here lies outside the perfect crystal's phonon bands (over 1% above their top, or in a gap and 2.5% clear of them), and has at least 30% of its kinetic energy on the light atoms and their neighbours. The defect's other atoms may have modes of their own, which are given apart, and only where they were calculated and lie over 2% above the bands. The point group is that of the atoms within about 3 Å of the defect, to 0.05 Å. Modes that it makes degenerate are given as one, at their mean, since the cell's shape and its k-points can split them, and can lower the point group too. Wavenumbers are harmonic unless they're called anharmonic, and are for each element's commonest isotope. Whether a mode shows in infrared absorption or Raman scattering isn't calculated. A light atom's force constants and own wavenumbers are with every other atom held, along its three principal axes, and aren't lines of a spectrum. Its quartiles are those of the wavenumbers among which its kinetic energy along that axis is shared once all atoms move. Inside the host's bands these are rough, since they rest mostly on the perfect crystal's force constants, and are no sharp lines. A small v is a vacancy.", "structure_in_r²SCAN": {"shape": "One Si lies 0.45 Å from a 6-fold site of Y, with 4 O at 1.65 to 1.69 Å. One Ge lies 0.39 Å from a 6-fold site of Y, with 3 O at 1.88 to 2.01 Å. Those two atoms are 3.90 Å apart.", "point_group": "C1", "atoms_Å": {"Si#1": "0.000 0.000 0.000", "O#2": "-0.649 1.177 0.953", "O#3": "1.043 0.808 -1.047", "O#4": "-0.931 -1.021 -0.972", "O#5": "0.969 -0.974 0.988", "Ge#6": "-2.585 -0.334 2.905"}, "largest_force_left_eV/Å": 0.009}, "electrons_in_r²SCAN": {"net_spin_μB": 0, "least_gap_within_one_spin_at_the_k_point_eV": 3.37, "energies_of_other_net_spins_above_it_unrelaxed_eV": {"2 μB": 3.4}}, "top_of_the_host's_phonon_bands_in_r²SCAN": "619 cm⁻¹, from the force constants of a perfect cell of 160 sites. Those lack the long-range field of the longest longitudinal optical waves, which may lie higher, or in a gap. Without that field a gap among the optical bands can also close, and a mode in it then isn't listed.", "local_modes": [{"r²SCAN_wavenumber_cm⁻¹": 852, "degeneracy": 1, "lies": "38% above the host's phonon bands", "motion": "It mainly stretches O#2–Si#1.", "shares_of_its_kinetic_energy": {"O#2": 0.5, "Si#1": 0.44, "O#4": 0.03}, "moves_for_a_longest_of_1": {"Si#1": "0.18 -0.53 -0.43", "O#2": "-0.41 0.71 0.58", "O#4": "0.10 0.17 0.15"}, "changes_of_bonds_with_those_moves": {"Si#1–O#2": 1.7, "Si#1–O#3": -0.1, "Si#1–O#4": -0.71, "Si#1–O#5": -0.17}, "direction_of_Si#1's_move": "16° from a ⟨110⟩ direction", "isotopes_in_r²SCAN": [{"change": "³⁰Si in place of ²⁸Si at Si#1", "wavenumber_cm⁻¹": 840, "shift_cm⁻¹": -12.3}, {"change": "¹⁸O in place of ¹⁶O at O#2", "wavenumber_cm⁻¹": 830, "shift_cm⁻¹": -22.3}], "by_method_cm⁻¹": {"r²SCAN": 852, "HSE06": 860, "PBEsol": 817, "RPBE": 822}, "methods'_range_as_%_of_their_mean": 5.1}, {"r²SCAN_wavenumber_cm⁻¹": 789, "degeneracy": 1, "lies": "27% above the host's phonon bands", "motion": "It mainly stretches O#3–Si#1.", "shares_of_its_kinetic_energy": {"O#3": 0.63, "Si#1": 0.31}, "moves_for_a_longest_of_1": {"Si#1": "-0.29 -0.28 0.34", "O#2": "-0.02 0.07 0.04", "O#3": "0.63 0.44 -0.64"}, "changes_of_bonds_with_those_moves": {"Si#1–O#3": 1.53, "Si#1–O#4": -0.1, "Si#1–O#5": -0.21}, "direction_of_Si#1's_move": "5° from a ⟨111⟩ direction", "isotopes_in_r²SCAN": [{"change": "³⁰Si in place of ²⁸Si at Si#1", "wavenumber_cm⁻¹": 781, "shift_cm⁻¹": -7.8}, {"change": "¹⁸O in place of ¹⁶O at O#3", "wavenumber_cm⁻¹": 760, "shift_cm⁻¹": -28.9}], "by_method_cm⁻¹": {"r²SCAN": 789, "HSE06": 794, "PBEsol": 752, "RPBE": 764}, "methods'_range_as_%_of_their_mean": 5.4}, {"r²SCAN_wavenumber_cm⁻¹": 767, "degeneracy": 1, "lies": "24% above the host's phonon bands", "motion": "It mainly stretches O#5–Si#1.", "shares_of_its_kinetic_energy": {"O#5": 0.56, "Si#1": 0.34}, "moves_for_a_longest_of_1": {"Si#1": "-0.41 0.23 -0.35", "O#2": "0.01 0.04 0.06", "O#3": "0.13 0.05 -0.08", "O#4": "0.10 0.04 0.09", "O#5": "0.58 -0.59 0.57"}, "changes_of_bonds_with_those_moves": {"Si#1–O#4": -0.42, "Si#1–O#5": 1.57}, "direction_of_Si#1's_move": "13° from a ⟨111⟩ direction", "isotopes_in_r²SCAN": [{"change": "³⁰Si in place of ²⁸Si at Si#1", "wavenumber_cm⁻¹": 759, "shift_cm⁻¹": -8.3}, {"change": "¹⁸O in place of ¹⁶O at O#5", "no_value": "It then mixes with other modes, or no longer counts as local."}], "by_method_cm⁻¹": {"r²SCAN": 767, "HSE06": 770, "PBEsol": 733, "RPBE": 746}, "methods'_range_as_%_of_their_mean": 4.9}, {"r²SCAN_wavenumber_cm⁻¹": 738, "degeneracy": 1, "lies": "19% above the host's phonon bands", "motion": "It mainly stretches O#4–Si#1.", "shares_of_its_kinetic_energy": {"O#4": 0.52, "Si#1": 0.2, "O#2": 0.13, "O#5": 0.07, "O#3": 0.03}, "moves_for_a_longest_of_1": {"Si#1": "0.37 0.25 0.14", "O#2": "-0.27 0.32 0.26", "O#3": "0.11 0.08 -0.17", "O#4": "-0.62 -0.60 -0.52", "O#5": "0.17 -0.27 0.21"}, "changes_of_bonds_with_those_moves": {"Si#1–O#2": 0.37, "Si#1–O#4": 1.43, "Si#1–O#5": 0.23}, "isotopes_in_r²SCAN": [{"change": "³⁰Si in place of ²⁸Si at Si#1", "wavenumber_cm⁻¹": 733, "shift_cm⁻¹": -5.6}, {"change": "¹⁸O in place of ¹⁶O at O#4", "wavenumber_cm⁻¹": 717, "shift_cm⁻¹": -21.4}]}], "light_atoms_in_r²SCAN": [{"atom": "Si#1", "neighbours_Å": {"O#2": 1.647, "O#3": 1.684, "O#4": 1.689, "O#5": 1.691}, "principal_axes": [{"axis": "0.16 -0.75 -0.64", "force_constant_eV/Å²": 41.7, "own_wavenumber_cm⁻¹": 636, "quartiles_cm⁻¹": [280, 590, 850]}, {"axis": "-0.29 -0.66 0.70", "force_constant_eV/Å²": 33.4, "own_wavenumber_cm⁻¹": 570, "quartiles_cm⁻¹": [270, 510, 790]}, {"axis": "0.94 -0.07 0.32", "force_constant_eV/Å²": 32.4, "own_wavenumber_cm⁻¹": 562, "quartiles_cm⁻¹": [220, 520, 770]}]}], "bonds_by_method_Å": {"mean from Si#1 to O#2, O#3, O#4 and O#5": {"r²SCAN": 1.678, "HSE06": 1.676, "PBEsol": 1.692, "RPBE": 1.692}}, "host_crystal": {"primitive_cell_Å": ["5.3045 5.3045 5.3045", "5.3045 -5.3045 -5.3045", "-5.3045 5.3045 -5.3045"], "supercell_matrices": {"80 sites": [[1, 0, 1], [0, 1, 1], [-1, -1, 0]]}}, "run_times": ["r²SCAN relaxation, force constants and local modes, in VASP, in the small cell (80 atoms): 5,004 s on 16 vCPUs (AMD EPYC).", "HSE06 relaxation and displacements, in VASP, in the small cell (80 atoms): 4,708 s on 32 vCPUs (AMD EPYC).", "PBEsol relaxation and displacements, in VASP, in the small cell (80 atoms): 1,486 s on 16 vCPUs (AMD EPYC).", "RPBE relaxation and displacements, in VASP, in the small cell (80 atoms): 890 s on 16 vCPUs (AMD EPYC).", "r²SCAN single point at another spin, in VASP, in the small cell (80 atoms): 328 s on 16 vCPUs (AMD EPYC)."]}